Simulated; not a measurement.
{"formula": "La3Bi5O12", "space_group": "I-43m", "property": "phonon spectrum", "method": {"name": "harmonic phonons by finite displacements in r²SCAN", "program": "The DFT code for the forces and phonopy 4.13 for the interpolation, with our own scripts for the force constants and sums", "known_error": "In our tests of r²SCAN on insulators without moments, the highest optical frequency at Γ, without any longitudinal shift, was typically 1.3% from the measured one (91 crystals) and the entropy at 298 K 1.2% (62), with nine in ten within about 6 and 4%, but one soft polar mode was 30% too low."}, "notes": ["The force constants are from frozen waves at 3 distinct wavevectors, on a superlattice that is at least 19 Å across.", "The LO–TO splitting is from Born charges and ε∞ found by perturbation theory with r²SCAN.", "The optical frequencies at Γ are without the shift of the longitudinal modes.", "The sums over the modes are given whether or not the crystal survives to each temperature, and leave out anharmonicity and thermal expansion.", "An instability between the calculated wavevectors could be missed, as could a weak one to a uniform strain.", "The Debye temperature is that of a Debye spectrum with the same mean frequency, and can lie far from the usual one, which rests on the sound waves.", "The dispersion's lines are in the reciprocal axes of the conventional cell, and run from Γ up to the wave that doubles the primitive cell. A point with * is interpolated, which is least sure for the lowest branches, and can make a real mode imaginary. At ζ = 0 the longitudinal modes have their shift for that direction. Only the lowest and the highest modes are listed, and … stands for the rest.", "The vibrations are calculated without spin–orbit coupling, which can shift them with such heavy atoms.", "The remaining notes are on the crystal's structure and ground state.", "With spin–orbit coupling a gap in r²SCAN is usually too narrow, so it needn't be nearer the real one than the gap without."], "caution": "The crystal's structure or ground state is in some doubt; see the notes after the results.", "values": {"has_imaginary_modes": false, "highest_frequency_cm-1": 646, "optical_frequencies_at_gamma_cm-1": [53, 53, 53, 60, 60, 60, 74, 74, 74, 76, 76, 76, 84, 84, 84, 86, 86, 90, 90, 90, 91, 91, 96, 108, 108, 108, 108, 115, 115, 115, 116, 116, 116, 117, 128, 128, 128, 143, 143, 143, 168, 168, 168, 178, 178, 197, 197, 197, 210, 210, 212, 212, 212, 213, 213, 213, 218, 220, 220, 220, 231, 231, 231, 243, 243, 258, 262, 262, 262, 269, 269, 269, 278, 278, 278, 310, 310, 325, 325, 325, 340, 368, 368, 368, 387, 387, 387, 397, 405, 405, 405, 465, 465, 485, 485, 485, 493, 493, 493, 504, 504, 504, 520, 520, 557, 569, 569, 569, 571, 571, 571, 600, 600, 617, 617, 617, 622], "highest_longitudinal_frequency_at_gamma_cm-1": 631, "frequencies_at_zone_boundary_cm-1": {"N": [34, 38, 44, 49, 53, 54, 57, 57, 60, 63, 65, 70, 70, 72, 78, 82, 84, 85, 86, 89, 90, 92, 95, 97, 98, 99, 100, 103, 104, 108, 109, 112, 115, 121, 122, 123, 128, 134, 134, 137, 141, 146, 152, 152, 158, 162, 173, 182, 184, 192, 192, 196, 198, 201, 203, 204, 207, 216, 217, 222, 234, 236, 236, 243, 246, 248, 251, 253, 254, 257, 258, 265, 265, 266, 272, 280, 285, 290, 303, 311, 319, 325, 331, 352, 355, 355, 365, 401, 402, 402, 411, 412, 413, 433, 451, 466, 478, 484, 490, 491, 496, 496, 496, 507, 528, 547, 556, 558, 562, 563, 566, 572, 576, 580, 602, 603, 610, 616, 617, 638], "H": [46, 46, 46, 51, 51, 51, 58, 58, 58, 64, 64, 64, 69, 69, 69, 76, 76, 76, 87, 87, 90, 95, 95, 95, 103, 103, 105, 105, 105, 111, 122, 122, 122, 122, 122, 122, 134, 134, 134, 134, 134, 134, 140, 140, 161, 161, 161, 162, 189, 189, 189, 191, 191, 191, 204, 221, 221, 221, 225, 225, 225, 232, 232, 232, 238, 238, 256, 256, 256, 257, 257, 262, 262, 262, 284, 284, 284, 288, 323, 323, 323, 325, 325, 348, 348, 348, 355, 403, 403, 403, 423, 423, 423, 429, 429, 479, 479, 479, 493, 498, 498, 498, 510, 510, 510, 552, 557, 557, 557, 558, 558, 584, 584, 584, 601, 601, 609, 609, 609, 646]}, "dispersion_cm-1": {"(ζ, 0, 0)": {"ζ = 0": [0, 0, 0, 53, 53, 53, 60, 60, 62, 74, 74, 75, 76, 76, 76, 84, 84, 84, 86, 86, 90, 90, 91, 91, 92, 96, 108, 108, 108, 108, "…", 580, 600, 600, 617, 617, 622, 631], "ζ = 1/2*": [28, 28, 49, 52, 53, 53, 57, 57, 60, 66, 66, 68, 68, 75, 76, 76, 82, 82, 88, 89, 92, "…", 600, 603, 613, 614, 614, 641], "ζ = 1": [46, 46, 46, 51, 51, 51, 58, 58, 58, 64, 64, 64, 69, 69, 69, 76, 76, 76, 87, 87, 90, 95, 95, 95, 103, 103, 105, 105, 105, 111, 122, 122, 122, 122, 122, 122, 134, 134, 134, "…", 558, 558, 584, 584, 584, 601, 601, 609, 609, 609, 646]}, "(ζ, ζ, 0)": {"ζ = 0": [0, 0, 0, 53, 53, 53, 60, 60, 62, 74, 74, 75, 76, 76, 76, 84, 84, 84, 86, 86, 90, 90, 91, 91, 92, 96, 108, 108, 108, 108, "…", 580, 600, 600, 617, 617, 622, 631], "ζ = 1/4*": [20, 24, 35, 51, 52, 54, 57, 58, 60, 67, 70, 71, 72, 76, 77, "…", 601, 615, 617, 617, 636], "ζ = 1/2": [34, 38, 44, 49, 53, 54, 57, 57, 60, 63, 65, 70, 70, 72, 78, "…", 603, 610, 616, 617, 638]}, "(ζ, ζ, ζ)": {"ζ = 0": [0, 0, 0, 53, 53, 53, 60, 60, 62, 74, 74, 75, 76, 76, 76, 84, 84, 84, 86, 86, 90, 90, 91, 91, 92, 96, 108, 108, 108, 108, "…", 580, 600, 600, 617, 617, 622, 631], "ζ = 1/2*": [41, 41, 49, 49, 49, 50, 50, 50, 65, 65, 65, 71, 75, 75, 75, 81, 86, 86, 92, 92, 92, 92, 92, 92, 96, 96, 96, 108, 108, 108, 112, 113, 113, 113, 116, 116, "…", 563, 563, 563, 572, 572, 572, 603, 603, 615, 615, 615, 637], "ζ = 1": [46, 46, 46, 51, 51, 51, 58, 58, 58, 64, 64, 64, 69, 69, 69, 76, 76, 76, 87, 87, 90, 95, 95, 95, 103, 103, 105, 105, 105, 111, 122, 122, 122, 122, 122, 122, 134, 134, 134, "…", 558, 558, 584, 584, 584, 601, 601, 609, 609, 609, 646]}}, "density_of_states": {"bin_width_cm-1": 40, "percent_of_modes": [1, 12, 15, 9, 7, 9, 10, 4, 5, 1, 5, 2, 6, 3, 5, 5, 0]}, "mean_frequency_cm-1": 266, "mean_frequency_by_element_cm-1": {"La": 133, "Bi": 115, "O": 362}, "debye_temperature_of_the_mean_frequency_K": 510, "widest_gap_cm-1": 16, "branch_groups": [{"branches": 78, "range_cm-1": [0, 290], "kinetic_energy_percent": {"O": 41, "Bi": 37, "La": 23}}, {"branches": 5, "range_cm-1": [302, 332], "kinetic_energy_percent": {"O": 94}}, {"branches": 31, "range_cm-1": [340, 584], "kinetic_energy_percent": {"O": 97}}, {"branches": 5, "range_cm-1": [600, 622], "kinetic_energy_percent": {"O": 96}}, {"branches": 1, "range_cm-1": [631, 646], "kinetic_energy_percent": {"O": 95}}], "zero_point_energy_meV_per_atom": 49.4, "vibrational_free_energy_meV_per_atom": {"50 K": 49, "100 K": 46, "200 K": 30, "298 K": 6, "600 K": -107, "1000 K": -314}, "vibrational_entropy_J_per_K_mol_atoms": {"50 K": 3.3, "100 K": 9.3, "200 K": 19.6, "298 K": 27.4, "600 K": 43.3, "1000 K": 55.6}, "isochoric_heat_capacity_J_per_K_mol_atoms": {"50 K": 5.8, "100 K": 11.6, "200 K": 18.1, "298 K": 21.1, "600 K": 23.8, "1000 K": 24.5}, "isochoric_specific_heat_at_298_K_J_per_g_K": 0.255, "mean_on_site_force_constant_N_per_m": {"La": 184, "Bi": 267, "O": 146}, "rms_displacement_along_one_axis_at_298_K_Å": {"La": 0.083, "Bi": 0.082, "O": 0.104}, "rms_displacement_along_one_axis_at_0_K_Å": {"La": 0.034, "Bi": 0.031, "O": 0.062}}, "structure": {"cell": {"a": 11.355}, "sites": [["La", "12d", 0.25, 0.5, 0], ["Bi", "8c", 0.2446, 0.2446, 0.2446], ["Bi", "12e", 0.2786, 0, 0], ["O", "24g", 0.1032, 0.1032, 0.3884], ["O", "24g", 0.1359, 0.1359, 0.6621]], "relaxed_in": "r²SCAN", "starting_structure": "a guess, made by putting other elements into another crystal's structure, and relaxing or resizing it with learned potentials"}, "ground_state": {"method": "r²SCAN", "program": "dft", "energy_above_hull_meV_per_atom": 0, "magnetic_order": "none"}, "notes_on_the_results": {"notes": ["The zone's boundary is listed only where a wave doubles the cell. The softest mode there has 65% of its kinetic energy on Bi, 24% on La and 11% on O, and moves the atoms mostly across the wavevector.", "The remaining notes are on the crystal's structure and ground state.", "The ground state's band edges weren't searched for again with spin–orbit coupling, so its gap with that may be too wide.", "Without spin–orbit coupling, a wide gap in r²SCAN of an oxide of Bi is typically within about 10% of the measured edge of absorption."]}, "run_times": {"this_property": ["r²SCAN single point (40 atoms, 32 k-points): 73 s on 4 vCPUs (AMD EPYC).", "r²SCAN single point, 19 runs: from 46 s (40 atoms, 32 k-points) to 1.8 min (80 atoms, 16 k-points) on 16 vCPUs (AMD EPYC), summing to 23 min.", "r²SCAN single point, 34 runs (80 atoms, 16 k-points): 1.7 to 4.0 min each on 16 vCPUs (Intel Xeon), summing to 83 min.", "r²SCAN DFPT permittivity and Born charges with their ground state (40 atoms, 3×3×3 k-mesh, further k-points of its own for the field's response): 42 s on 16 vCPUs (AMD EPYC).", "phonopy, phonon spectrum and thermal properties from given force constants (40 atoms): 5 s on 4 vCPUs (AMD EPYC).", "phonopy, phonon density of states from given force constants (40 atoms): 2 s on 4 vCPUs (AMD EPYC).", "phonopy, phonon dispersion from given force constants (40 atoms): 2 s on 4 vCPUs (AMD EPYC).", "Together these used 29 vCPU-hours."]}}